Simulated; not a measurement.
{"property": "local vibrational modes of a defect", "host": "β-Ga₂O₃", "formula": "Ga2O3", "defect": "Ca on a site of Ga paired with N on a site of O", "symbol": "Ca_Ga–N_O", "charge": "+3", "space_group_of_the_host": "C2/m", "series": ["Local modes of N on a site of O paired with another defect, in β-Ga₂O₃", "Local modes of Ca_Ga–N_O in β-Ga₂O₃, by charge", "Local modes of Ca_Ga–N_O(+3) across hosts"], "method": "Every value is calculated by DFT, and not measured, in the plane-wave PAW program VASP 6.6.1, and is in the meta-GGA r²SCAN unless it's under another method's name. The cell has 80 sites, on the lattice of r²SCAN in our DFT code, with one mean-value k-point, a cutoff of 500 eV and the PAW files Ca_sv_GW, Ga_d_GW, N_GW_new and O_GW_new. Its charge has a uniform background, and its forces no correction for that. Each run began with a rough one in PBEsol, from neutral atoms, whose mismatch in charge can set off a BRMIX warning there. The form and spin that it starts from were the lowest at this charge in HSE06, in a search of many sites, shapes and spins in our DFT code, on an earlier build, in which this charge is stable for some Fermi levels. That leaves out states whose carrier spreads into the host's bands. Such a search misses a lower form in about 4% of cases. r²SCAN relaxed that start, and moved the light atom (N#1) by ±0.02 Å along three axes. The other force constants began as the perfect supercell's in r²SCAN, with guessed springs for new bonds. Those that a local mode needs were then calculated, by further moves along it, until at least 95% of it lay along calculated moves. That analysis is by our own code. To compare methods, the screened hybrid HSE06 and the GGAs PBEsol and RPBE were each set to relax the defect in that cell, and to move it there along the highest of those modes, up to three (only the highest of a degenerate set), allowing for a small change in their shape. All keep that one lattice. Each method's own would change its values. There is no dispersion term, spin–orbit coupling, temperature or zero-point expansion of the lattice.", "lab_check": "For modes of heavier atoms, r²SCAN passed a check against 45 measured lines in semiconductors, with none in an oxide. It found no mode for one. Its harmonic values of the rest were 2.0% off on average and 9% at worst, and its changes between defects in one host were 8% off, with the right sign in 269 of the 270 that were over 3%. HSE06 was about 2% off, and PBEsol and RPBE 3 to 4% too low. Over both H and heavier atoms, 45 isotope shifts were 4.6% off. Most of the measured lines were read in abstracts, reviews and tables, and no mode in a gap of the host's bands was among them.", "known_error": "In 95 defects in oxides, nitrides and other crystals with wide gaps, a cell of about twice this size changed local modes by 0.5% on average and 2.6% at most, but for one that relaxed otherwise. A 2×2×2 k-mesh changed those of about 120 defects by 0.2% on average and 3% at most. Harder PAW files at 950 eV changed 115 defects' modes by 0.5% on average and 7% at most. Moving every atom changed three defects' by at most 0.2%. A mode near a band's edge can count as local in one cell and not in another, and one can be missed if it's weakly localised, above all in a gap, or if it lies mostly on a displaced neighbour. Under 1,000 cm⁻¹ HSE06's values, which come from its forces, are now and then rough. ", "definitions": "A local mode here lies outside the perfect crystal's phonon bands (over 1% above their top, or in a gap and 2.5% clear of them), and has at least 30% of its kinetic energy on the light atoms and their neighbours. The defect's other atoms may have modes of their own, which are given apart, and only where they were calculated and lie over 2% above the bands. The point group is that of the atoms within about 3 Å of the defect, to 0.05 Å. Modes that it makes degenerate are given as one, at their mean, since the cell's shape and its k-points can split them, and can lower the point group too. Wavenumbers are harmonic unless they're called anharmonic, and are for each element's commonest isotope. Whether a mode shows in infrared absorption or Raman scattering isn't calculated. A light atom's force constants and own wavenumbers are with every other atom held, along its three principal axes, and aren't lines of a spectrum. Its quartiles are those of the wavenumbers among which its kinetic energy along that axis is shared once all atoms move. Inside the host's bands these are rough, since they rest mostly on the perfect crystal's force constants, and are no sharp lines. A small v is a vacancy.", "notes": ["RPBE has no values, as by our test it relaxed to another structure, or put the unpaired electrons elsewhere."], "structure_in_r²SCAN": {"shape": "One Ca lies on a 6-fold site of Ga, with 5 O at 2.15 to 2.32 Å. One N lies between the sites, with 2 O at 1.35 to 1.37 Å. A 3-fold site of O is empty, 1.78 Å from the Ca and 1.57 Å from the N. Those two atoms are 3.32 Å apart. Of the host's other atoms, these have drawn apart: Ga–O from 1.94 to 3.00 Å.", "point_group": "C1", "atoms_Å": {"N#1": "0.000 0.000 0.000", "O#2": "1.319 -0.174 -0.243", "O#3": "-0.525 -1.180 0.459", "Ca#4": "-1.092 2.640 1.683"}, "largest_force_left_eV/Å": 0.009}, "electrons_in_r²SCAN": {"net_spin_μB": 1, "moments_in_the_atoms'_spheres_μB": {"N#1": 0.53, "O#2": 0.12, "O#3": 0.1}, "least_gap_within_one_spin_at_the_k_point_eV": 1.89, "energies_of_other_net_spins_above_it_unrelaxed_eV": {"3 μB": 3.75}}, "top_of_the_host's_phonon_bands_in_r²SCAN": "809 cm⁻¹, from the force constants of a perfect cell of 170 sites. Those lack the long-range field of the longest longitudinal optical waves, which may lie higher, or in a gap. Without that field a gap among the optical bands can also close, and a mode in it then isn't listed.", "local_modes": [{"r²SCAN_wavenumber_cm⁻¹": 1080, "degeneracy": 1, "lies": "33% above the host's phonon bands", "shares_of_its_kinetic_energy": {"N#1": 0.57, "O#2": 0.26, "O#3": 0.16}, "moves_for_a_longest_of_1": {"N#1": "-0.62 0.77 -0.15", "O#2": "0.60 -0.19 -0.03", "O#3": "-0.09 -0.46 0.16"}, "changes_of_bonds_with_those_moves": {"N#1–O#2": 1.29, "N#1–O#3": 0.96}, "isotopes_in_r²SCAN": [{"change": "¹⁵N in place of ¹⁴N at N#1", "wavenumber_cm⁻¹": 1059, "shift_cm⁻¹": -20.7}], "by_method_cm⁻¹": {"r²SCAN": 1080, "HSE06": 1167, "PBEsol": 1080}, "methods'_range_as_%_of_their_mean": 7.9}, {"r²SCAN_wavenumber_cm⁻¹": 919, "degeneracy": 1, "lies": "14% above the host's phonon bands", "motion": "N#1 moves to and fro between O#2 and O#3, lengthening one distance as it shortens the other: an asymmetric stretch.", "shares_of_its_kinetic_energy": {"N#1": 0.61, "O#3": 0.18, "O#2": 0.12}, "moves_for_a_longest_of_1": {"N#1": "0.76 0.56 -0.32", "O#2": "-0.41 -0.02 0.09", "O#3": "-0.18 -0.45 0.17"}, "changes_of_bonds_with_those_moves": {"N#1–O#2": -1.14, "N#1–O#3": 1.39}, "isotopes_in_r²SCAN": [{"change": "¹⁵N in place of ¹⁴N at N#1", "wavenumber_cm⁻¹": 900, "shift_cm⁻¹": -18.5}], "by_method_cm⁻¹": {"r²SCAN": 919, "HSE06": 1035, "PBEsol": 948}, "methods'_range_as_%_of_their_mean": 12.0}], "light_atoms_in_r²SCAN": [{"atom": "N#1", "neighbours_Å": {"O#2": 1.353, "O#3": 1.37}, "angle_between_them_°": 109, "principal_axes": [{"axis": "-0.65 0.74 -0.16", "force_constant_eV/Å²": 38.2, "own_wavenumber_cm⁻¹": 861, "quartiles_cm⁻¹": [270, 1080, 1080]}, {"axis": "0.75 0.58 -0.32", "force_constant_eV/Å²": 29.2, "own_wavenumber_cm⁻¹": 753, "quartiles_cm⁻¹": [280, 920, 920]}, {"axis": "0.14 0.33 0.93", "force_constant_eV/Å²": 6.72, "own_wavenumber_cm⁻¹": 361, "quartiles_cm⁻¹": [320, 350, 380]}]}], "bonds_by_method_Å": {"mean from N#1 to O#2 and O#3": {"r²SCAN": 1.361, "HSE06": 1.34, "PBEsol": 1.353}}, "host_crystal": {"primitive_cell_Å": ["0.0000 3.0398 0.0000", "-1.3888 0.0000 5.6410", "6.1283 -1.5199 0.0022"], "supercell_matrices": {"80 sites": [[-1, 1, -1], [2, 0, -1], [-3, -1, -1]]}}, "run_times": ["r²SCAN relaxation, force constants and local modes, in VASP, in the small cell (80 atoms): 6,655 s on 16 vCPUs (AMD EPYC).", "HSE06 relaxation and displacements, in VASP, in the small cell (80 atoms): 11,559 s on 32 vCPUs (AMD EPYC).", "PBEsol relaxation and displacements, in VASP, in the small cell (80 atoms): 1,739 s on 16 vCPUs (Intel Xeon).", "RPBE relaxation and displacements, in VASP, in the small cell (80 atoms): 3,301 s on 16 vCPUs (Intel Xeon).", "r²SCAN single point at another spin, in VASP, in the small cell (80 atoms): 342 s on 16 vCPUs (Intel Xeon)."]}